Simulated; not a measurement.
{"formula": "CaB2S4", "space_group": "P2_1/c", "property": "orbital make-up of the electronic states", "method": {"name": "r²SCAN, with Löwdin's projections of the states", "program": "our DFT code", "known_error": "In our tests on 61 crystals, our DFT code and VASP agreed within 0.05 eV on a centre and 1 point on a share nine times in ten, but another choice of orbitals often changes a share by 10 to 60% of itself, and typically moves a centre by 0.1 eV, or by 0.3 for an early metal's d and 0.7 for a metal's p."}, "notes": ["Our DFT code projects the states on free atoms' orbitals, made orthogonal by Löwdin's method, and our own script averages over energy, so counts and shares are approximate.", "A shell's centre is the mean energy of the middle 80% of its filled states, over all its element's atoms, and its marks are the means around their 10% and 90% points. Its count includes its share of the bonds, so a formally empty shell has one too.", "Energies are from the valence-band top, and states are counted down to −17 eV. A shell may have gaps between its marks, so its centre is a mean and needn't be a level. Weight in a distant band can pull a mark far out, and the centre too.", "The shares of the highest filled and the lowest empty state are means over any states that are degenerate with them. Those within 0.3 eV can differ, since a flatter band nearby can outweigh that state.", "The rest of the states lies in shells that aren't named, such as most elements' outer s, or in no orbital, as between the atoms. Most metals' empty p shells aren't projected on, so their neighbours' counts and shares take in part of that weight.", "The empty d shell of Ca is projected on for the shares, and not for the counts.", "The d shell of Ca is wide enough to take in part of the neighbours' states, so its weight in the filled states can be too high.", "The remaining notes are on the crystal's structure and ground state.", "The gap in r²SCAN is typically 20 to 30% too narrow, by our tests."], "values": {"filled_shells": {"B 2p": {"electrons_per_atom": 2.3, "centre_eV": null, "lower_mark_eV": null, "upper_mark_eV": -2.3}, "S 3p": {"electrons_per_atom": 4.5, "centre_eV": -2.82, "lower_mark_eV": -6.5, "upper_mark_eV": -0.6}}, "shares_within_0.3_eV_of_the_valence_band_top_percent": {"S 3p": 92, "Ca 3d": 5, "B 2p": 1, "the rest": 2}, "shares_within_0.3_eV_of_the_conduction_band_bottom_percent": {"Ca 3d": 27, "B 2p": 18, "S 3p": 17, "the rest": 38}, "shares_of_the_highest_filled_state_percent": {"S 3p": 94, "Ca 3d": 3, "B 2p": 2, "the rest": 2}, "shares_of_the_lowest_empty_state_percent": {"Ca 3d": 37, "S 3p": 17, "B 2p": 8, "the rest": 38}}, "structure": {"cell": {"a": 6.273, "b": 13.935, "c": 6.106, "beta": 109.83}, "sites": [["Ca", "4e", 0.1911, 0.108, 0.2765], ["B", "4e", 0.2726, 0.7257, 0.8395], ["B", "4e", 0.4722, 0.5821, 0.5864], ["S", "4e", 0.0805, 0.7398, 0.0252], ["S", "4e", 0.255, 0.0037, 0.8681], ["S", "4e", 0.3844, 0.5961, 0.856], ["S", "4e", 0.4625, 0.1968, 0.04]], "relaxed_in": "r²SCAN", "starting_structure": "a guess, made by putting other elements into another crystal's structure, and relaxing or resizing it with learned potentials"}, "ground_state": {"method": "r²SCAN", "program": "our DFT code", "energy_above_hull_meV_per_atom": 14, "magnetic_order": "none"}, "notes_on_the_results": {"notes": ["Part of B 2p lies far down, among the s bands, which pull its lower mark down to −13.3 eV, and can pull its centre too, which comes out at −6.69 eV, so neither is given as a value.", "The remaining notes are on the crystal's structure and ground state.", "Another structure of this formula, one built by analogy with a form of CaGa₂S₄, in space group Cccm, lies 13 meV per atom below the crystal."]}, "run_times": {"this_property": ["Our DFT code, r²SCAN single point with density of states, 2 runs (28 atoms, 75 k-points, 400-point k-mesh for the density of states): 55 to 57 s each on 16 vCPUs (AMD EPYC).", "Of these, the runs added for the analysis of the shells (methods run: r²SCAN) used 15 vCPU-minutes.", "Of these, the runs added for the analysis of the band edges (methods run: r²SCAN) used 15 vCPU-minutes.", "A calculation may also rest on runs that weren't added for it."]}}